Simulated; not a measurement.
{"reaction": "MoOCl3 + (CH3)2NNH2 → MoO(CH3N(CH3)NH)Cl2 + HCl", "what": "Protolysis in the gas: the CH3N(CH3)NH of (CH3)2NNH2 takes the place of Cl on Mo, and that leaves with its H.", "about": "One reaction of two uncharged molecules in the gas. The first is a precursor for atomic layer or chemical vapour deposition, a fragment of one or the product of its earlier exchanges, and the other a co-reactant, etchant, by-product or radical that it may meet. Such reactions run where doses overlap, and are only analogues of those on a surface. The reaction was listed by rule, so the same pair may react faster in another way, and its molecules may never have been made. Each is taken as a monomer, though some, such as BH3 and many of Al's, dimerise. Formulas show which atoms are joined, and no multiple bonds.", "method": {"program": "PySCF 2.15.1, in Gaussian basis sets with density fitting. Elements beyond Kr have scalar-relativistic core potentials, and lighter ones no relativity.", "search": "The learned potential OrbMol-v2 searched each molecule's shapes, conformers and spins. It sought the path from random guesses with the bonds half made, and by drawing the free molecules together, and followed each saddle down on both sides. Isomers of one complex are taken to interconvert freely.", "structures": "The lowest few forms of each molecule and the lowest path's saddles were relaxed in ωB97X-D3(BJ), in def2-TZVP with def2-SVP on C and H. So were that path's intermediates, and the reactants' complex and the deepest one where the potential binds them by over 34 kJ/mol, in one whole spin. That functional also gave the harmonic vibrations (by finite differences), the dipoles, the Mayer bond orders and the Hirshfeld charges, whose free atoms are spherical, spin-restricted Hartree–Fock ones.", "energies": "Single points on those structures in def2-TZVPD, with no counterpoise correction. ωB97M-V is the main method, and each molecule has the spin that is lowest in it. Open shells are unrestricted, and so is a singlet saddle, pair's complex or molecule with a partly filled d shell, where ωB97X-D3(BJ) finds that lower. Those states were tested for stability only in that functional, from which the others start. The d⁰ molecules of Cr, Ru and Os were tested too, unless a doubt says otherwise, but are taken as open shells only where all four functionals prefer that by 8 kJ/mol or more, since exact exchange favours it. Other singlet molecules are restricted and untested. r²SCAN has no exact exchange, and usually puts barriers too low. Spin–orbit coupling is left out, but for the levels of free O, OH and halogen atoms, which are from separate first-order PBE0 runs in our DFT code.", "thermal_terms": "Ideal gases at 1 bar, of rigid rotors with unscaled harmonic vibrations, each in one conformer. The entropy of modes under about 100 cm⁻¹ is damped by Grimme's formula. All the methods share these terms.", "rates": "Transition-state theory from the free reactants over each saddle, with Eckart's tunnelling. That is in series with their meeting, as hard spheres 5 Å across, and with the products' parting, by detailed balance with such a meeting (or for a single product, with its falling apart at kT/h). They're forward rates, in the limit of high pressure, with any complex in a steady state. An error of 10 kJ/mol changes one eightfold at 300 °C. The shared entropies' error can be tenfold too, and isn't in the spread."}, "known_errors": ["Against measurements on small molecules, ωB97M-V missed three of our five marks. Its reaction enthalpies are off by 7 kJ/mol on average (8%) in 27 cases with no transition metal, which passed, and by 20 (24%) in 14 with one, which missed. Its 16 rates of abstraction are off threefold on average, which passed. Its 12 other rates are off twentyfold, and their changes between like cases by 106%, which missed. The worst are its only two of transition metals: Ti(NMe2)4 with NH3 is ten million times too slow, for no known reason, and Fe(CO)4 with H2, which changes spin, 20,000 times too fast. Its 20 activation energies are off by 7 kJ/mol (42%), which missed. In that order CCSD(T), which lacks that Ti case, is off by 6%, 16%, elevenfold, eightfold and 21%. Four more cases have no calculated rate. Nearly all the rates are of silanes and germanes, and none is of Mo, W, Ru, Rh or Ir, nor of an exchange between centres, a silylation, an addition to an oxo or a transfer of O.", "In 47 random cases with a rate, most of them small, a separate search from other random starts gave one over ten times higher in 1 (2%), by 300,000 times, and over ten times lower in 2.", "DFT refines only the potential's lowest saddle for a stage, unless that fails. "], "molecules": {"MoOCl3": {"spin": "doublet", "reacting_bonds": ["Mo–Cl 2.24 Å, order 1.09"], "charges_e": ["Mo +0.76"], "dipole_D": 0.93, "symmetry_number": 1}, "(CH3)2NNH2": {"spin": "singlet", "reacting_bonds": ["H–N 1.01 Å, order 0.99"], "dipole_D": 1.7, "symmetry_number": 1}, "MoO(CH3N(CH3)NH)Cl2": {"spin": "doublet", "reacting_bonds": ["Mo–N 2.00 Å, order 0.89; summed over that group's 2 donor atoms, 1.42"], "charges_e": ["Mo +0.70"], "dipole_D": 7.24, "symmetry_number": 1}, "HCl": {"spin": "singlet", "reacting_bonds": ["H–Cl 1.28 Å, order 0.99"], "dipole_D": 1.26, "symmetry_number": 1}}, "reaction_enthalpy_at_298_K_kJ_mol": {"ωB97M-V": -53.4, "PW6B95-D3(BJ)": -45.7, "PBE0-D3(BJ)": -48.3, "r²SCAN-D4": -43.9, "range": "9.5 kJ/mol, 20% of their mean size", "signs": "agree"}, "of_which_zero_point_kJ_mol": -8.8, "reaction_entropy_at_298_K_J_mol_K": -49.7, "ωB97M-V_reaction_free_energy_at_1_bar_kJ_mol": {"100 °C": -34.9, "200 °C": -30.3, "300 °C": -25.9, "400 °C": -21.7}, "paths": [{"whole_spin": "doublet", "tries": 128, "path": "The lowest found. A lower one may exist.", "stages": [{"saddle_between": "the reactants' complex and the products' complex, by descents in DFT", "imaginary_mode_cm-1": "667i", "enthalpy_over_the_free_reactants_at_298_K_kJ_mol": {"ωB97M-V": -26.8, "PW6B95-D3(BJ)": -22.4, "PBE0-D3(BJ)": -33.6, "r²SCAN-D4": -32.2, "range": "11.2 kJ/mol, 39% of their mean size", "signs": "agree"}, "of_which_zero_point_kJ_mol": -6.5, "entropy_at_298_K_J_mol_K": -199.8, "parting": ["Mo–Cl 3.24 Å, order 0.21", "H–N 1.24 Å, order 0.44"], "forming": ["Mo–N 2.09 Å, order 0.64; summed over that group's 2 donor atoms, 1.07", "H–Cl 1.58 Å, order 0.54"], "charge_on_the_first_reactants_atoms_e": -0.37, "spin_on_them": 0.97, "structure_Å": "Mo 0.00 0.00 0.00; Cl 0.06 0.52 2.22; Cl 0.45 -2.85 1.47; Cl -2.10 -0.81 -0.34; O 0.07 1.48 -0.71; C 1.57 -0.53 -2.57; H 1.86 0.48 -2.26; H 0.81 -0.45 -3.36; H 2.44 -1.09 -2.96; N 0.99 -1.26 -1.43; C 0.58 -2.64 -1.80; H 1.46 -3.19 -2.17; H 0.15 -3.14 -0.93; H -0.18 -2.55 -2.59; N 1.75 -1.12 -0.24; H 2.70 -0.81 -0.38; H 1.44 -2.02 0.56"}], "lowest_complexes_found": [{"what": "the reactants' complex", "enthalpy_over_the_free_reactants_at_298_K_kJ_mol": {"ωB97M-V": -139.3, "PW6B95-D3(BJ)": -129.8, "PBE0-D3(BJ)": -132.9, "r²SCAN-D4": -129.4, "range": "9.9 kJ/mol, 7% of their mean size", "signs": "agree"}, "entropy_at_298_K_J_mol_K": -202.2, "parting": ["Mo–Cl 2.31 Å, order 0.92", "H–N 1.02 Å, order 0.97"], "forming": ["Mo–N 2.29 Å, order 0.42; summed over that group's 2 donor atoms, 0.44", "H–Cl 2.36 Å, order 0.06"], "charge_on_the_first_reactants_atoms_e": -0.22, "spin_on_them": 0.98}]}], "rates": {"°C": [100, 200, 300, 400], "log10_rate_constant_cm3_per_molecule_and_s": {"ωB97M-V": [-13.1, -13.8, -14.1, -14.4], "PW6B95-D3(BJ)": [-13.8, -14.3, -14.5, -14.7], "PBE0-D3(BJ)": [-12.2, -13.0, -13.5, -13.8], "r²SCAN-D4": [-12.4, -13.2, -13.6, -14.0], "range": [1.6, 1.3, 1.0, 0.9]}, "ωB97M-V_log10_chance_per_collision": [-3.6, -4.3, -4.7, -5.0], "ωB97M-V_limited_at_300_°C_by": "a saddle", "ωB97M-V_tunnelling_factor_at_the_highest_saddle": [1.0, 1.0, 1.0, 1.0]}, "doubts": ["Some of these results are doubtful; see the notes after them."], "notes_on_the_results": {"doubts": ["Its highest saddle lies below the free reactants in electronic energy, where transition-state theory overstates the rate. No barrier was sought on the way into the complex before it."]}, "run_times": ["search over shapes, conformers and spins, with the learned potential OrbMol-v2, 4 runs (2 to 15 atoms): 10 to 33 s each on 4 vCPUs (AMD EPYC, Intel Xeon).", "ωB97X-D3(BJ) relaxations and vibrations, and single points in four functionals, in PySCF (5 atoms): 859 s on 16 vCPUs (AMD EPYC).", "ωB97X-D3(BJ) relaxations and vibrations, and single points in four functionals, in PySCF, 2 runs (2 to 12 atoms): 8 to 291 s each on 4 vCPUs (AMD EPYC).", "ωB97X-D3(BJ) relaxations and vibrations, and single points in four functionals, in PySCF (15 atoms): 2,487 s on 8 vCPUs (AMD EPYC).", "search for a reaction's path, with the learned potential OrbMol-v2, 2 runs (17 atoms): 425 to 477 s each on 16 vCPUs (AMD EPYC).", "ωB97X-D3(BJ) saddle search and vibrations, and single points in four functionals, in PySCF (17 atoms): 4,551 s on 16 vCPUs (AMD EPYC).", "ωB97X-D3(BJ) relaxation of a complex, its vibrations, and single points in four functionals, in PySCF (17 atoms): 2,247 s on 16 vCPUs (AMD EPYC)."]}